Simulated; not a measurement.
{"property": "energy of slip along a plane", "host": "Hf", "host_structure": "hcp", "slip": "slip by 1/3[2 -1 -1 0] on (0 0 0 1)", "series": ["The slip by 1/3[2 -1 -1 0] on (0 0 0 1) in hcp crystals", "Slip in hcp Hf"], "definition": "It's the generalised stacking-fault energy: the excess over the perfect crystal, for each unit of area, as the crystal above a plane slips on that below. Its highest value is the unstable fault energy, and isn't a dislocation's Peierls barrier. On the straight path the atoms and the cell relax only along the normal. Its second half mirrors its first. On the free path they also relax sideways, at right angles to the vector. No atom relaxes along the vector, and the plane keeps its smallest cell, so a lower route may exist.", "method": "r²SCAN, with plane waves and PAW, in a leaning periodic cell of 8 atoms with no vacuum, and one slip plane in its 20 Å. The learned potential PET-MAD mapped 121 shifts, up to 1.1 Å to either side of the straight path. Its lowest route gave the free path's starts. The plane waves faded out smoothly about a cutoff of 330 eV, with Gaussian smearing of 0.2 eV, and energies are taken to zero width. It was relaxed on 14×14×3 (generalised) k-points, and its energy is on 27×27×5 (generalised). The DFT code's search for lower electronic states ran on each final structure, and included magnetic ones. PBEsol, RPBE and LDA repeated the highest points as single points on r²SCAN's structures, at 300, 300 and 300 eV. The structures were scaled by 0.989 for PBEsol, 1.012 for RPBE and 0.977 for LDA, which brings the pure host to that functional's own volume. There is no spin–orbit coupling, and no vibration or temperature. Neighbours are listed out to 3.81 Å, or to 1.22 times the nearest one's distance if that is more.", "known_errors": "The energy of slip hasn't been checked against measurements. Cells half as long again moved six curves' tops by 0.3% on average. A search on a wider grid, with about four times the points, found no lower unbroken path for any of 20 curves drawn at random.", "doubts": ["Some of these results are doubtful; see the notes after them."], "geometry_r2SCAN": {"vector_in_the_printed_cells_ang": [-1.599, 2.77, 0.0], "its_length_ang": 3.198, "gap_between_the_atomic_planes_ang": 2.524}, "straight_path": {"highest_energy_mJ_per_m2": {"r2SCAN": 637, "PBEsol": 596, "RPBE": 572, "LDA": 596}, "agreement": "The methods agree on the sign. They span 65, or 11% of their mean size.", "its_share_of_the_vector": 0.5, "steepest_slope_r2SCAN_GPa": 7.42, "curve_r2SCAN": {"share_of_the_vector": [0.083, 0.167, 0.25, 0.333, 0.417, 0.5], "energy_mJ_per_m2": [77.4, 261, 438, 558, 619, 637], "restoring_stress_GPa": [5.28, 6.99, 5.51, 3.34, 1.48, 0.0], "expansion_along_the_normal_ang": [0.01, 0.06, 0.12, 0.16, 0.18, 0.2], "shortest_distance_across_the_plane_ang": ["Hf–Hf 3.02", "Hf–Hf 2.98", "Hf–Hf 2.97", "Hf–Hf 2.97", "Hf–Hf 2.96", "Hf–Hf 2.96"]}, "at_the_highest_point_r2SCAN": {"on_the_coarser_mesh_mJ_per_m2": 636, "nearest_inequivalent_atoms": [{"element": "Hf", "height_ang": -3.85, "neighbours_ang": "3 Hf at 3.059, 3 Hf at 3.167, 6 Hf at 3.199"}, {"element": "Hf", "height_ang": -1.41, "neighbours_ang": "1 Hf at 2.963, 3 Hf at 3.059, 6 Hf at 3.199, 2 Hf at 3.728"}], "cell_ang": [[3.199, 0.0, 0.0], [1.599, 2.77, 0.0], [-0.8, 1.385, 20.383]], "atoms_ang": ["Hf 1.599 0.923 1.270", "Hf 3.199 1.847 3.776", "Hf 1.599 0.923 6.349", "Hf 3.199 1.847 8.787", "Hf 0.800 2.308 11.602", "Hf 2.399 3.232 14.041", "Hf 0.800 2.308 16.613", "Hf 2.399 3.232 19.119"]}}, "free_path": {"highest_energy_mJ_per_m2": {"r2SCAN": 505, "PBEsol": 441, "RPBE": 431, "LDA": 428}, "agreement": "The methods agree on the sign. They span 77, or 17% of their mean size.", "its_share_of_the_vector": 0.33, "curve_r2SCAN": {"share_of_the_vector": [0.083, 0.167, 0.25, 0.333, 0.417, 0.5, 0.583, 0.667, 0.75, 0.833, 0.917], "energy_mJ_per_m2": [76.6, 255, 425, 505, 402, 346, 402, 505, 425, 255, 76.6], "restoring_stress_GPa": [5.16, 6.59, 4.83, -2.34, -3.53, 0.0, 3.53, 2.34, -4.83, -6.59, -5.16], "expansion_along_the_normal_ang": [0.01, 0.05, 0.1, 0.12, 0.1, 0.11, 0.1, 0.12, 0.1, 0.05, 0.01], "move_to_the_side_ang": [-0.03, -0.1, -0.23, -0.8, -0.9, -0.92, -0.9, -0.8, -0.23, -0.1, -0.03], "shortest_distance_across_the_plane_ang": ["Hf–Hf 3.03", "Hf–Hf 3.01", "Hf–Hf 3.03", "Hf–Hf 3.05", "Hf–Hf 3.07", "Hf–Hf 3.16", "Hf–Hf 3.07", "Hf–Hf 3.05", "Hf–Hf 3.03", "Hf–Hf 3.01", "Hf–Hf 3.03"]}, "at_the_highest_point_r2SCAN": {"on_the_coarser_mesh_mJ_per_m2": 504, "nearest_inequivalent_atoms": [{"element": "Hf", "height_ang": -3.82, "neighbours_ang": "3 Hf at 3.103, 3 Hf at 3.150, 6 Hf at 3.199"}, {"element": "Hf", "height_ang": -1.33, "neighbours_ang": "1 Hf at 3.054, 3 Hf at 3.103, 7 Hf at 3.199, 1 Hf at 3.569"}], "cell_ang": [[3.199, 0.0, 0.0], [1.599, 2.77, 0.0], [0.158, 1.322, 20.303]], "atoms_ang": ["Hf 1.500 0.866 1.204", "Hf 3.098 1.788 3.714", "Hf 1.502 0.867 6.265", "Hf 3.106 1.793 8.759", "Hf 1.651 2.184 11.417", "Hf 3.256 3.111 13.911", "Hf 1.660 2.189 16.462", "Hf 3.257 3.112 18.972"]}}, "perfect_crystal_r2SCAN": {"space_group": "P6_3/mmc (194)", "unstrained_cell_to_which_the_indices_refer": {"a_ang": 3.198, "b_ang": 3.198, "c_ang": 5.047, "alpha": 90.0, "beta": 90.0, "gamma": 120.0}, "bulk_modulus_at_fixed_shape_and_sites_GPa": 110, "atoms": [{"element": "Hf", "neighbours_ang": "6 Hf at 3.127, 6 Hf at 3.199"}]}, "notes_on_the_results": {"doubts": ["The free path has a cusp or a jump between two of its points, so its true top may lie between them."]}, "run_times": ["r²SCAN relaxation of the perfect crystal, in the DFT code (2 atoms): 20 s on 8 vCPUs (AMD EPYC).", "a search of paths of slip on the learned potential PET-MAD (6 atoms): 19 s on 16 vCPUs (AMD EPYC).", "r²SCAN single points of the perfect crystal, in the DFT code (8 atoms): 76 s on 8 vCPUs (AMD EPYC).", "r²SCAN relaxations and single points along a slip, in the DFT code, 3 runs (8 atoms): 476 to 3,868 s each on 16 vCPUs (AMD EPYC, Intel Xeon, Intel Xeon 6975P-C).", "PBEsol search for the perfect crystal's volume, in the DFT code (2 atoms): 12 s on 8 vCPUs (Intel Xeon).", "PBEsol single points on r²SCAN's structures, in the DFT code (8 atoms): 288 s on 16 vCPUs (Intel Xeon 6975P-C).", "RPBE search for the perfect crystal's volume, in the DFT code (2 atoms): 15 s on 8 vCPUs (Intel Xeon).", "RPBE single points on r²SCAN's structures, in the DFT code (8 atoms): 540 s on 16 vCPUs (Intel Xeon Platinum 8259CL).", "LDA search for the perfect crystal's volume, in the DFT code (2 atoms): 11 s on 8 vCPUs (Intel Xeon).", "LDA single points on r²SCAN's structures, in the DFT code (8 atoms): 260 s on 16 vCPUs (Intel Xeon 6975P-C)."]}